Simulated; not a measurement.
{"material": "P4/nmm LaOBr(001) on P4₂/nmc HfO₂(001)", "family": "junctions of semiconductors and insulators", "design": {"substrate": "HfO2 P4_2/nmc", "film": "LaOBr", "fit": 1}, "method": "One abrupt interface between two stoichiometric slabs in vacuum, at 0 K, with the film strained to the substrate. Indices are on the axes of each space group's standard setting. Each crystal was relaxed beforehand in r²SCAN+rVV10 in VASP. The learned potential PET-MAD ranked its faces and endings, and with D3 chose the arrangement, and but for magnetic metals and some other magnets set the film's thinning and inner displacements and each slab's far face, which DFT holds as they are. r²SCAN+rVV10 in our DFT code (PAW, 480 eV, dipole correction) relaxed up to 6 Å on each side of the interface, and the same atoms of each slab alone, for up to three pairs of endings. The values are those of the pair with the highest work of separation less the cost of its two cuts, which is the potential's less what the bare slabs gain in DFT. Band edges are those of the unstrained bulk crystals in HSE06, plus any spin–orbit shift from r²SCAN in VASP, lined up by the atoms' potentials in each slab's middle, and followed to the interface along any field there.", "check_against_measurements": {"summary": "The valence offsets were compared with published measurements on 103 pairs, whatever face was measured, and the conduction offsets on 40, many of them derived from measured gaps. They were 0.91 and 0.93 eV off (root mean square). Half of the valence offsets were within 0.38 eV, but 19 missed by over 1 eV, and the worst by 3.9 eV. Sorted afterwards, those with a face that is said to be made neutral by a partly filled plane, or with a warning of a field, did no better than predicting no change, and those with a gap of over 6 eV were about 1.2 eV off. The work and the dipole are unchecked. About a fifth of the library was added after this comparison: most of its magnets, ordered alloys and semimetals, every crystal of over 24 atoms, and those with Pr, Nd or a noble gas.", "properties": {"valence offset": {"bar": "missed, with a mean error in a change of 0.92 eV, against a bar of 0.35 and 1.76 for predicting no change", "least_change_taken_as_resolved": "0.95 eV"}, "conduction offset": {"bar": "missed, with a mean error in a change of 0.70 eV, against a bar of 0.35 and 1.42 for predicting no change", "least_change_taken_as_resolved": "0.95 eV"}}}, "warnings": ["Nothing tests how far the two crystals would react in time, or whether this interface could be grown. Other faces, endings or oxygen contents can give very different values."], "substrate": {"formula": "HfO2", "space_group": "P4_2/nmc", "lattice_lengths_A": [3.564, 3.564, 5.152], "face": "(001)", "cells_in_the_ending": 1, "outer_planes_before_relaxing": "O, Hf at 1.0 Å, O at 2.1 Å, O at 2.6 Å", "on_the_relaxed_bare_face": "each element's outermost atom lies at a depth of 0.0 Å for O and 0.9 Å for Hf", "hse06_gap_eV": 6.3, "r2scan_rvv10_gap_without_spin_orbit_coupling_eV": 5.16, "spin_orbit_coupling_included": true, "bare_ionisation_energy_eV": 9.08, "bare_electron_affinity_eV": 2.77}, "film": {"formula": "LaOBr", "space_group": "P4/nmm", "lattice_lengths_A": [4.143, 4.143, 7.401], "face": "(001)", "cells_in_the_ending": 1, "outer_planes_before_relaxing": "Br, La at 1.5 Å, O₂ at 2.7 Å", "on_the_relaxed_bare_face": "each element's outermost atom lies at a depth of 0.0 Å for Br, 1.7 Å for La and 2.9 Å for O", "note": "The lattice lengths are the unstrained crystal's, and the bare levels the strained film's.", "hse06_gap_eV": 5.02, "r2scan_rvv10_gap_without_spin_orbit_coupling_eV": 4.18, "spin_orbit_coupling_included": true, "bare_ionisation_energy_eV": 7.55, "bare_electron_affinity_eV": 2.52}, "fit": "4 cells of LaOBr(001) on 5 of HfO₂(001), with [010] along [120], in 63.5 Å² and 177 atoms; the film is strained by −3.8% and −3.8% in the plane and +6.4% along its normal", "values": {"valence_offset_eV": 1.33, "conduction_offset_eV": 0.05, "work_of_separation_J_per_m2": 0.22, "shortest_distance_across_A": 2.99, "interface_dipole_eV": -0.2, "alignment": "between types I and II, as the two conduction edges are nearly level"}, "standard_errors": {}, "definitions": {"valence_offset_eV": "The film's valence edge less the substrate's.", "conduction_offset_eV": "The film's conduction edge less the substrate's.", "work_of_separation_J_per_m2": "The energy to part the interface into two relaxed slabs, with the film still strained.", "shortest_distance_across_A": "The shortest distance between an atom of the substrate and one of the film.", "interface_dipole_eV": "How far joining raises the film's levels against the substrate's, from where a common vacuum level puts them."}, "search": ["the learned potential PET-MAD, with D3's dispersion, relaxed 32 placings, and has a work of separation of 0.25 J/m² for this one", "HfO₂ ends, before relaxing and in one cell of its face, in O, Hf at 1.0 Å, O at 2.1 Å, O at 2.6 Å", "LaOBr ends, before relaxing and in one cell of its face, in Br, La at 1.5 Å, O₂ at 2.7 Å"], "other_endings": [], "bonding": "shortest distance across 2.99 Å (Br–O, the film's atom first); contacts within 1.17 times their covalent radii and 0.7 Å of both atoms' shortest: none", "structure": {"cell_A": [[3.564, 7.128, 0.0], [-7.128, 3.564, 0.0], [0.0, 0.0, 56.0]], "symbols": "O Hf O O Hf O O Hf O O Hf O O Hf O O Hf O O Hf O O Hf O O Hf O O Hf O O Hf O O Hf O O Hf O O Hf O O Hf O O Hf O O Hf O O Hf O O Hf O O Hf O O Hf O O Hf O O Hf O O Hf O O Hf O O Hf O O Hf O O Hf O O Hf O O Hf O O Hf O O Hf O O Hf O O Hf O O Hf O Br La O O La Br Br La O O La Br Br La O O La Br Br La O O La Br Br La O O La Br Br La O O La Br Br La O O La Br Br La O O La Br Br La O O La Br Br La O O La Br Br La O O La Br Br La O O La Br", "substrate_atoms": 105, "positions_from_the_learned_potential_A": [[-1.81, 3.57, 7.1], [-1.8, 5.35, 8.04], [-3.59, 5.36, 8.98], [-1.8, 3.57, 9.71], [-3.59, 3.56, 10.68], [-3.57, 5.35, 11.68], [-1.78, 3.56, 12.28], [-1.78, 5.35, 13.29], [-3.56, 5.35, 14.33], [-1.78, 3.56, 14.83], [-3.56, 3.56, 15.87], [-3.56, 5.35, 16.9], [-1.78, 3.56, 17.4], [-1.78, 5.35, 18.44], [-3.56, 5.38, 19.47], [-1.78, 3.6, 20.06], [-3.57, 3.59, 21.05], [-3.5, 5.36, 22.05], [-1.68, 3.58, 22.78], [-1.59, 5.35, 23.72], [-3.37, 5.39, 24.68], [-1.81, 7.14, 7.1], [-1.8, 8.92, 8.04], [-3.59, 8.92, 8.98], [-1.8, 7.14, 9.71], [-3.59, 7.13, 10.68], [-3.57, 8.91, 11.68], [-1.78, 7.13, 12.28], [-1.78, 8.91, 13.29], [-3.56, 8.91, 14.33], [-1.78, 7.13, 14.83], [-3.56, 7.13, 15.87], [-3.56, 8.91, 16.9], [-1.78, 7.13, 17.4], [-1.78, 8.91, 18.44], [-3.56, 8.94, 19.45], [-1.78, 7.16, 20.06], [-3.57, 7.13, 21.04], [-3.51, 8.92, 22.0], [-1.65, 7.11, 22.77], [-1.61, 8.92, 23.65], [-3.42, 8.92, 24.56], [-5.37, 3.57, 7.1], [-5.37, 5.35, 8.04], [-0.02, 1.79, 8.98], [-5.37, 3.57, 9.71], [3.54, 7.13, 10.68], [-0.0, 1.78, 11.68], [-5.34, 3.56, 12.28], [-5.35, 5.35, 13.29], [0.0, 1.78, 14.33], [-5.35, 3.56, 14.83], [0.0, 0.0, 15.87], [0.0, 1.78, 16.9], [-5.35, 3.56, 17.4], [-5.35, 5.35, 18.44], [0.0, 1.81, 19.47], [-5.34, 3.6, 20.06], [-0.01, 0.02, 21.05], [0.02, 1.8, 22.03], [-5.25, 3.6, 22.77], [-5.15, 5.36, 23.74], [0.15, 1.77, 24.66], [1.76, 3.57, 7.1], [1.76, 5.35, 8.04], [-0.02, 5.36, 8.98], [1.76, 3.57, 9.71], [-0.02, 3.56, 10.68], [-0.0, 5.35, 11.68], [-5.34, 7.13, 12.28], [1.78, 5.35, 13.29], [-0.0, 5.35, 14.33], [1.78, 3.56, 14.83], [0.0, 3.56, 15.87], [-0.0, 5.35, 16.9], [1.78, 3.56, 17.4], [1.78, 5.35, 18.44], [-0.0, 5.38, 19.47], [1.78, 3.59, 20.06], [-0.0, 3.56, 21.05], [0.11, 5.35, 22.04], [-5.23, 7.11, 22.77], [1.93, 5.35, 23.65], [0.18, 5.32, 24.67], [1.76, 7.14, 7.1], [-1.8, 1.79, 8.04], [-0.02, 8.92, 8.98], [1.76, 7.14, 9.71], [-0.02, 7.13, 10.68], [-0.0, 8.91, 11.68], [1.78, 7.13, 12.28], [-1.78, 1.78, 13.29], [-3.56, 1.78, 14.33], [1.78, 7.13, 14.83], [0.0, 7.13, 15.87], [-3.56, 1.78, 16.9], [1.78, 7.13, 17.4], [-1.78, 1.78, 18.44], [-3.56, 1.81, 19.46], [1.79, 7.16, 20.06], [-0.0, 7.13, 21.05], [-3.54, 1.8, 22.02], [1.87, 7.16, 22.77], [-1.62, 1.8, 23.71], [-3.43, 1.83, 24.65], [-0.73, 0.83, 48.9], [-1.62, 3.5, 47.25], [-2.51, 1.72, 45.99], [0.16, 2.61, 45.99], [-0.73, 0.83, 44.72], [-1.62, 3.5, 43.15], [-0.73, 0.83, 40.93], [-1.62, 3.5, 39.36], [-2.51, 1.72, 38.11], [0.16, 2.61, 38.1], [-0.73, 0.83, 36.84], [-1.62, 3.5, 35.27], [-0.73, 0.83, 33.06], [-1.62, 3.51, 31.47], [-2.51, 1.73, 30.21], [0.16, 2.62, 30.2], [-0.74, 0.84, 28.94], [-1.62, 3.51, 27.23], [1.05, 4.39, 48.9], [0.16, 7.07, 47.25], [-0.73, 5.28, 45.99], [1.94, 6.18, 45.99], [1.05, 4.39, 44.72], [0.16, 7.06, 43.15], [1.05, 4.39, 40.93], [0.16, 7.06, 39.36], [-0.73, 5.28, 38.11], [1.94, 6.17, 38.1], [1.05, 4.39, 36.84], [0.16, 7.06, 35.27], [1.05, 4.39, 33.06], [0.16, 7.07, 31.47], [-0.74, 5.28, 30.21], [1.93, 6.18, 30.22], [1.04, 4.4, 28.94], [0.16, 7.08, 27.36], [-4.3, 2.61, 48.9], [-5.19, 5.28, 47.25], [-6.07, 3.5, 45.99], [-3.4, 4.39, 45.99], [-4.3, 2.61, 44.72], [-5.19, 5.28, 43.15], [-4.3, 2.61, 40.93], [-5.19, 5.28, 39.36], [-6.08, 3.5, 38.11], [-3.41, 4.39, 38.1], [-4.3, 2.61, 36.84], [-5.19, 5.28, 35.27], [-4.3, 2.61, 33.06], [-5.19, 5.29, 31.46], [-6.07, 3.51, 30.21], [-3.4, 4.39, 30.2], [-4.29, 2.61, 28.94], [-5.19, 5.28, 27.34], [-2.51, 6.18, 48.9], [-3.4, 8.85, 47.25], [-4.29, 7.07, 45.99], [-1.62, 7.96, 45.99], [-2.51, 6.18, 44.72], [-3.4, 8.85, 43.15], [-2.51, 6.17, 40.93], [-3.41, 8.85, 39.36], [-4.3, 7.06, 38.11], [-1.62, 7.96, 38.1], [-2.52, 6.17, 36.84], [-3.4, 8.85, 35.27], [-2.51, 6.17, 33.06], [-3.4, 8.85, 31.45], [-4.3, 7.06, 30.21], [-1.61, 7.96, 30.22], [-2.51, 6.18, 28.94], [-3.41, 8.85, 27.47]], "relaxed_positions_A": [[-1.81, 3.57, 7.1], [-1.8, 5.35, 8.04], [-3.59, 5.36, 8.98], [-1.8, 3.57, 9.71], [-3.59, 3.56, 10.68], [-3.57, 5.35, 11.68], [-1.78, 3.56, 12.28], [-1.78, 5.35, 13.29], [-3.56, 5.35, 14.33], [-1.78, 3.56, 14.83], [-3.56, 3.56, 15.87], [-3.56, 5.35, 16.9], [-1.78, 3.56, 17.4], [-1.78, 5.35, 18.44], [-3.56, 5.36, 19.46], [-1.78, 3.58, 20.05], [-3.57, 3.58, 21.05], [-3.47, 5.35, 22.02], [-1.67, 3.57, 22.75], [-1.62, 5.35, 23.69], [-3.4, 5.38, 24.63], [-1.81, 7.14, 7.1], [-1.8, 8.92, 8.04], [-3.59, 8.92, 8.98], [-1.8, 7.14, 9.71], [-3.59, 7.13, 10.68], [-3.57, 8.91, 11.68], [-1.78, 7.13, 12.28], [-1.78, 8.91, 13.29], [-3.56, 8.91, 14.33], [-1.78, 7.13, 14.83], [-3.56, 7.13, 15.87], [-3.56, 8.91, 16.9], [-1.78, 7.13, 17.4], [-1.78, 8.91, 18.44], [-3.56, 8.92, 19.44], [-1.77, 7.14, 20.04], [-3.57, 7.12, 21.04], [-3.49, 8.92, 21.99], [-1.64, 7.12, 22.74], [-1.64, 8.92, 23.65], [-3.44, 8.93, 24.55], [-5.37, 3.57, 7.1], [-5.37, 5.35, 8.04], [-0.02, 1.79, 8.98], [-5.37, 3.57, 9.71], [3.54, 7.13, 10.68], [-0.0, 1.78, 11.68], [-5.34, 3.56, 12.28], [-5.35, 5.35, 13.29], [0.0, 1.78, 14.33], [-5.35, 3.56, 14.83], [0.0, 0.0, 15.87], [0.0, 1.78, 16.9], [-5.35, 3.56, 17.4], [-5.35, 5.35, 18.44], [0.0, 1.79, 19.46], [-5.34, 3.58, 20.04], [-0.0, 0.02, 21.04], [0.05, 1.79, 22.02], [-5.23, 3.6, 22.75], [-5.19, 5.35, 23.72], [0.12, 1.76, 24.62], [1.76, 3.57, 7.1], [1.76, 5.35, 8.04], [-0.02, 5.36, 8.98], [1.76, 3.57, 9.71], [-0.02, 3.56, 10.68], [-0.0, 5.35, 11.68], [-5.34, 7.13, 12.28], [1.78, 5.35, 13.29], [0.0, 5.35, 14.33], [1.78, 3.56, 14.83], [0.0, 3.56, 15.87], [0.0, 5.35, 16.9], [1.78, 3.56, 17.4], [1.78, 5.35, 18.44], [-0.0, 5.36, 19.45], [1.79, 3.57, 20.04], [-0.0, 3.56, 21.04], [0.1, 5.35, 22.01], [-5.23, 7.11, 22.75], [1.91, 5.35, 23.64], [0.16, 5.32, 24.62], [1.76, 7.14, 7.1], [-1.8, 1.79, 8.04], [-0.02, 8.92, 8.98], [1.76, 7.14, 9.71], [-0.02, 7.13, 10.68], [-0.0, 8.91, 11.68], [1.78, 7.13, 12.28], [-1.78, 1.78, 13.29], [-3.56, 1.78, 14.33], [1.78, 7.13, 14.83], [0.0, 7.13, 15.87], [-3.56, 1.78, 16.9], [1.78, 7.13, 17.4], [-1.78, 1.78, 18.44], [-3.56, 1.79, 19.45], [1.79, 7.14, 20.04], [0.0, 7.14, 21.05], [-3.51, 1.8, 22.01], [1.87, 7.15, 22.74], [-1.65, 1.79, 23.69], [-3.45, 1.82, 24.62], [-0.73, 0.84, 49.02], [-1.62, 3.51, 47.37], [-2.51, 1.73, 46.11], [0.16, 2.62, 46.11], [-0.73, 0.83, 44.84], [-1.62, 3.5, 43.27], [-0.73, 0.83, 41.06], [-1.63, 3.51, 39.48], [-2.52, 1.72, 38.23], [0.16, 2.61, 38.22], [-0.73, 0.83, 36.97], [-1.62, 3.5, 35.39], [-0.73, 0.83, 33.18], [-1.62, 3.5, 31.6], [-2.51, 1.73, 30.33], [0.15, 2.62, 30.32], [-0.73, 0.83, 29.07], [-1.63, 3.51, 27.36], [1.05, 4.4, 49.02], [0.16, 7.07, 47.37], [-0.73, 5.29, 46.11], [1.94, 6.18, 46.11], [1.05, 4.4, 44.84], [0.16, 7.07, 43.27], [1.05, 4.4, 41.06], [0.16, 7.07, 39.48], [-0.73, 5.29, 38.23], [1.94, 6.18, 38.22], [1.05, 4.4, 36.97], [0.16, 7.07, 35.39], [1.05, 4.4, 33.18], [0.16, 7.07, 31.6], [-0.74, 5.28, 30.33], [1.93, 6.18, 30.34], [1.04, 4.4, 29.07], [0.16, 7.08, 27.44], [-4.3, 2.62, 49.02], [-5.19, 5.29, 47.37], [-6.08, 3.51, 46.11], [-3.4, 4.4, 46.11], [-4.3, 2.62, 44.84], [-5.19, 5.29, 43.27], [-4.3, 2.61, 41.06], [-5.19, 5.29, 39.48], [-6.08, 3.51, 38.23], [-3.41, 4.4, 38.22], [-4.3, 2.61, 36.97], [-5.19, 5.29, 35.39], [-4.3, 2.61, 33.18], [-5.19, 5.29, 31.59], [-6.08, 3.51, 30.33], [-3.4, 4.39, 30.32], [-4.29, 2.61, 29.07], [-5.19, 5.28, 27.43], [-2.52, 6.18, 49.02], [-3.41, 8.85, 47.37], [-4.29, 7.07, 46.11], [-1.62, 7.96, 46.11], [-2.52, 6.18, 44.84], [-3.41, 8.85, 43.27], [-2.52, 6.18, 41.06], [-3.41, 8.85, 39.48], [-4.3, 7.07, 38.23], [-1.63, 7.96, 38.22], [-2.52, 6.18, 36.97], [-3.41, 8.85, 35.39], [-2.52, 6.18, 33.18], [-3.41, 8.85, 31.59], [-4.3, 7.06, 30.33], [-1.62, 7.96, 30.34], [-2.51, 6.18, 29.07], [-3.4, 8.84, 27.54]], "largest_force_eV_per_A": 0.058}, "notes_on_the_results": {"warnings": ["In the slab of LaOBr, the elements' potentials have shifted from the bulk's by amounts that differ by 0.32 eV, and their mean places its edges."]}, "run_times": ["structure search with the learned potential PET-MAD and D3 (177 atoms): 342 s on 16 vCPUs (AMD EPYC).", "r²SCAN+rVV10 potentials and edges of a bulk crystal in our DFT code, 2 runs (6 atoms): 4 to 14 s each on 16 vCPUs (AMD EPYC, Intel Xeon).", "HSE06 band edges of a bulk crystal in our DFT code, 2 runs (6 atoms): 6 to 7 s each on 16 vCPUs (AMD EPYC).", "r²SCAN+rVV10 relaxation of a slab in our DFT code, 3 runs (72 to 177 atoms): 44 to 627 s each on 16 vCPUs (Intel Xeon).", "r²SCAN+rVV10 single point of a slab in our DFT code, 3 runs (72 to 177 atoms): 44 to 391 s each on 16 vCPUs (Intel Xeon)."]}